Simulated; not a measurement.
{"formula": "CaLa2O4", "space_group": "Pnma", "property": "band gap", "method": {"name": "HSE06, without phonons or spin–orbit coupling, but for the values that name the coupling", "program": "dft"}, "notes": ["HSE06's band edges were sought on its k-mesh, at points where the ground state's bands lie at or near their edges, and where its own levels pointed to a narrower gap. So a place that symmetry doesn't fix is usually taken from those bands, and is only rough.", "Coordinates of k are in the reciprocal axes of the conventional cell."], "caution": "The crystal's structure or ground state is in some doubt; see the notes after the results.", "structure": {"cell": {"a": 10.267, "b": 3.614, "c": 11.965}, "sites": [["Ca", "4c", 0.2514, 0.25, 0.1394], ["La", "4c", 0.0643, 0.25, 0.8767], ["La", "4c", 0.1046, 0.25, 0.3914], ["O", "4c", 0.0587, 0.25, 0.5937], ["O", "4c", 0.2668, 0.25, 0.7946], ["O", "4c", 0.3358, 0.25, 0.504], ["O", "4c", 0.5389, 0.25, 0.302]], "relaxed_in": "r²SCAN", "starting_structure": "a guess, made by putting other elements into a known structure and scaling its cell"}, "values": {"band_gap_eV": 4.52, "gap_type": "indirect", "valence_top_at": "near k = (0, 0.41, 0)", "conduction_bottom_at": "Γ", "least_direct_gap_eV": 4.74, "least_direct_gap_at": "Γ", "band_gap_with_spin_orbit_eV": 4.5}, "ground_state": {"method": "r²SCAN", "program": "dft", "energy_above_hull_meV_per_atom": 131, "band_gap_eV": 3.49, "magnetic_order": "none"}, "notes_on_the_results": {"notes": ["The gap with spin–orbit coupling is HSE06's, less the 0.02 eV that the coupling takes from the gap in r²SCAN on this structure.", "The remaining notes are on the crystal's structure and ground state.", "The crystal's relaxation moved far from the starting structure."], "on_the_method": {"known_error": "In our tests on crystals other than halides to which it gave 4 to 6 eV, HSE06 missed 14 measured band gaps by 0.4 eV on average, nearly always too narrow, and 28 edges of absorption by as much, either way."}}, "run_times": {"this_property": ["HSE06 single point with band energies (28 atoms, 12 k-points, bands at 1 k-point): 32 s on 16 vCPUs (AMD EPYC).", "r²SCAN+SOC single point with band energies (28 atoms, 24 k-points, with a search for the band edges over many further k-points): 53 s on 16 vCPUs (AMD EPYC).", "Together these used 23 vCPU-minutes.", "Of these, the runs added for a study of the band edges with spin–orbit coupling (methods run: r²SCAN+SOC) used 14 vCPU-minutes.", "A calculation may also rest on runs that weren't added for it."]}}